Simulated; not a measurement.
{"series": "Co clusters on monolayer MoTe₂", "what_changes": "the number of atoms", "about": "These values are gathered from the members' own records, and the series may have further members that aren't given here. A pair of members is compared in the methods that have both. The methods disagree on it if two put it in opposite orders, each by more than any stated margin, and it's otherwise too close to tell if one is within that margin. Signs are counted likewise. A percentage is null where the mean size is within the margin. Agreement between methods doesn't show that they're right.", "quantities": [{"quantity": "binding of the last atom, against a lone adatom, in eV", "methods_and_checks": ["Slab DFT in our DFT code, on the lowest flat and heaped clusters that a search with learned potentials and DFT found. Each semilocal method relaxed those, and any hybrid's or VASP's values are single points. A positive binding is a gain. One that breaks or much stretches a bond of the slab counts as reacted, and is used only where no other was found, or where most clusters react. A cluster is heaped if an atom sits on top of others, or stands over 1.2 Å above one and clearly further from the slab, so an upright one counts. Any other is called flat, and can be tilted, puckered or even three-dimensional. Either may be a saddle. This method missed our own marks against measurements. In r²SCAN+rVV10, dimers' binding on metals had a median error of 47% (0.09 eV; always guessing the measured median gives 34%), too strong in 6 of 14, with the right sign in 10 of 11 changes over 0.1 eV. Lone atoms' binding, nearly all on metals, had a median error of 26% (0.53 eV; always guessing the measured median gives 15%), too strong in 21 of 26, with the right sign in 48 of 62 changes over 0.1 eV. Whether the flat cluster of six is the lower gave the observed wetting in 50 of 59 pairs, and wrongly said 'wets' in 9 and 'does not wet' in 0, while guessing that metals alone are wetted gets 50. No nitride, silica or passivated face was among these. The search can miss a form's lowest cluster, and the slab, its mesh or a sheet's cell can be too small. A search of twice the effort from another seed, on 25 random pairs whose surface mostly stays intact, ended over 0.1 eV lower for 8 of 129 structures and as much higher for 1 (by at most 1.2 eV, or 11% of that one's binding against free atoms). It found 6 forms that the first hadn't, and missed 3. With a denser mesh (and a metal one layer thicker) or a wider sheet, the binding per atom of 12 clusters of four against free atoms moved by at most 0.09 eV (2%). Heaped less flat moved by at most 0.11 eV (10% of its mean size), but for one case whose new search missed the lowest heap, by 2.0 eV."], "members": [{"member": "2 atoms", "note": "In r²SCAN+rVV10 the lone adatom has sunk into the surface, while 1 of the 2 atoms of the cluster that the energies use lies over 1.5 Å higher. So its bindings against lone adatoms include the cost of bringing those up, and don't say how atoms bind when they meet on top of the surface. Its flat form's atoms differ in height by 0.8 Å, so that form isn't a level layer. Its heaped form reaches 2.1 Å deeper than the flat one, into the surface or a hollow of it, and so isn't a mound on top. A reacted structure lies 1.7 eV lower in r²SCAN+rVV10. Its own record lists doubts.", "r²SCAN+rVV10": -0.79, "PBEsol": -1.0, "rev-vdW-DF2": -0.94, "HSE06+D3(BJ)": -0.72}, {"member": "6 atoms", "note": "In r²SCAN+rVV10 the lone adatom has sunk into the surface, while 5 of the 6 atoms of the cluster that the energies use lie over 1.5 Å higher. So its bindings against lone adatoms include the cost of bringing those up, and don't say how atoms bind when they meet on top of the surface. Its flat form's atoms differ in height by 1.5 Å, so that form isn't a level layer. Its heaped form reaches 2.0 Å deeper than the flat one, into the surface or a hollow of it, and so isn't a mound on top. A reacted structure lies 6.3 eV lower in r²SCAN+rVV10. Its own record lists doubts.", "r²SCAN+rVV10": -0.31, "PBEsol": -0.47, "rev-vdW-DF2": -0.38}], "agreement": {"margin": 0.05, "all methods": {"on_each_member's_sign": {"agree": 2, "disagree": 0}, "on_each_pair's_order": {"agree": 1, "disagree": 0}}, "PBEsol against r²SCAN+rVV10": {"on_each_member's_sign": {"agree": 2, "disagree": 0}, "on_each_pair's_order": {"agree": 1, "disagree": 0}, "mean_difference": -0.185, "mean_absolute_difference_as_percent_of_the_mean_size": 33.6, "mean_absolute_difference_in_changes_between_members_as_percent_of_their_mean_size": 10.4}, "rev-vdW-DF2 against r²SCAN+rVV10": {"on_each_member's_sign": {"agree": 2, "disagree": 0}, "on_each_pair's_order": {"agree": 1, "disagree": 0}, "mean_difference": -0.11, "mean_absolute_difference_as_percent_of_the_mean_size": 20.0, "mean_absolute_difference_in_changes_between_members_as_percent_of_their_mean_size": 16.7}}}, {"quantity": "energy per atom over the bulk metal, in eV", "methods_and_checks": ["Slab DFT in our DFT code, on the lowest flat and heaped clusters that a search with learned potentials and DFT found. Each semilocal method relaxed those, and any hybrid's or VASP's values are single points. A positive binding is a gain. One that breaks or much stretches a bond of the slab counts as reacted, and is used only where no other was found, or where most clusters react. A cluster is heaped if an atom sits on top of others, or stands over 1.2 Å above one and clearly further from the slab, so an upright one counts. Any other is called flat, and can be tilted, puckered or even three-dimensional. Either may be a saddle. This method missed our own marks against measurements. In r²SCAN+rVV10, dimers' binding on metals had a median error of 47% (0.09 eV; always guessing the measured median gives 34%), too strong in 6 of 14, with the right sign in 10 of 11 changes over 0.1 eV. Lone atoms' binding, nearly all on metals, had a median error of 26% (0.53 eV; always guessing the measured median gives 15%), too strong in 21 of 26, with the right sign in 48 of 62 changes over 0.1 eV. Whether the flat cluster of six is the lower gave the observed wetting in 50 of 59 pairs, and wrongly said 'wets' in 9 and 'does not wet' in 0, while guessing that metals alone are wetted gets 50. No nitride, silica or passivated face was among these. The search can miss a form's lowest cluster, and the slab, its mesh or a sheet's cell can be too small. A search of twice the effort from another seed, on 25 random pairs whose surface mostly stays intact, ended over 0.1 eV lower for 8 of 129 structures and as much higher for 1 (by at most 1.2 eV, or 11% of that one's binding against free atoms). It found 6 forms that the first hadn't, and missed 3. With a denser mesh (and a metal one layer thicker) or a wider sheet, the binding per atom of 12 clusters of four against free atoms moved by at most 0.09 eV (2%). Heaped less flat moved by at most 0.11 eV (10% of its mean size), but for one case whose new search missed the lowest heap, by 2.0 eV."], "members": [{"member": "2 atoms", "note": "Its flat form's atoms differ in height by 0.8 Å, so that form isn't a level layer. Its heaped form reaches 2.1 Å deeper than the flat one, into the surface or a hollow of it, and so isn't a mound on top. A reacted structure lies 1.7 eV lower in r²SCAN+rVV10. Its own record lists doubts.", "r²SCAN+rVV10": 1.85, "PBEsol": 1.79, "rev-vdW-DF2": 1.76}, {"member": "5 atoms", "note": "Its flat form's atoms differ in height by 1.6 Å, so that form isn't a level layer. Its heaped form reaches 2.0 Å deeper than the flat one, into the surface or a hollow of it, and so isn't a mound on top. A reacted structure lies 4.4 eV lower in r²SCAN+rVV10. Its own record lists doubts.", "r²SCAN+rVV10": 2.0, "PBEsol": 1.95, "rev-vdW-DF2": 1.9}, {"member": "6 atoms", "note": "Its flat form's atoms differ in height by 1.5 Å, so that form isn't a level layer. Its heaped form reaches 2.0 Å deeper than the flat one, into the surface or a hollow of it, and so isn't a mound on top. A reacted structure lies 6.3 eV lower in r²SCAN+rVV10. Its own record lists doubts.", "r²SCAN+rVV10": 1.96, "PBEsol": 1.92, "rev-vdW-DF2": 1.86}], "agreement": {"margin": 0.04, "all methods": {"on_each_member's_sign": {"agree": 3, "disagree": 0}, "on_each_pair's_order": {"agree": 2, "disagree": 0, "too_close_to_tell": 1}}, "PBEsol against r²SCAN+rVV10": {"on_each_member's_sign": {"agree": 3, "disagree": 0}, "on_each_pair's_order": {"agree": 2, "disagree": 0, "too_close_to_tell": 1}, "mean_difference": -0.05, "mean_absolute_difference_as_percent_of_the_mean_size": 2.6, "mean_absolute_difference_in_changes_between_members_as_percent_of_their_mean_size": 13.3}, "rev-vdW-DF2 against r²SCAN+rVV10": {"on_each_member's_sign": {"agree": 3, "disagree": 0}, "on_each_pair's_order": {"agree": 2, "disagree": 0, "too_close_to_tell": 1}, "mean_difference": -0.0967, "mean_absolute_difference_as_percent_of_the_mean_size": 5.0, "mean_absolute_difference_in_changes_between_members_as_percent_of_their_mean_size": 6.7}}}, {"quantity": "heaped less flat, for the whole cluster (positive if flat is lower), in eV", "methods_and_checks": ["Slab DFT in our DFT code, on the lowest flat and heaped clusters that a search with learned potentials and DFT found. Each semilocal method relaxed those, and any hybrid's or VASP's values are single points. A positive binding is a gain. One that breaks or much stretches a bond of the slab counts as reacted, and is used only where no other was found, or where most clusters react. A cluster is heaped if an atom sits on top of others, or stands over 1.2 Å above one and clearly further from the slab, so an upright one counts. Any other is called flat, and can be tilted, puckered or even three-dimensional. Either may be a saddle. This method missed our own marks against measurements. In r²SCAN+rVV10, dimers' binding on metals had a median error of 47% (0.09 eV; always guessing the measured median gives 34%), too strong in 6 of 14, with the right sign in 10 of 11 changes over 0.1 eV. Lone atoms' binding, nearly all on metals, had a median error of 26% (0.53 eV; always guessing the measured median gives 15%), too strong in 21 of 26, with the right sign in 48 of 62 changes over 0.1 eV. Whether the flat cluster of six is the lower gave the observed wetting in 50 of 59 pairs, and wrongly said 'wets' in 9 and 'does not wet' in 0, while guessing that metals alone are wetted gets 50. No nitride, silica or passivated face was among these. The search can miss a form's lowest cluster, and the slab, its mesh or a sheet's cell can be too small. A search of twice the effort from another seed, on 25 random pairs whose surface mostly stays intact, ended over 0.1 eV lower for 8 of 129 structures and as much higher for 1 (by at most 1.2 eV, or 11% of that one's binding against free atoms). It found 6 forms that the first hadn't, and missed 3. With a denser mesh (and a metal one layer thicker) or a wider sheet, the binding per atom of 12 clusters of four against free atoms moved by at most 0.09 eV (2%). Heaped less flat moved by at most 0.11 eV (10% of its mean size), but for one case whose new search missed the lowest heap, by 2.0 eV."], "members": [{"member": "5 atoms", "note": "Its flat form's atoms differ in height by 1.6 Å, so that form isn't a level layer. Its heaped form reaches 2.0 Å deeper than the flat one, into the surface or a hollow of it, and so isn't a mound on top. A reacted structure lies 4.4 eV lower in r²SCAN+rVV10. Its own record lists doubts.", "r²SCAN+rVV10": -1.12, "PBEsol": -1.0, "rev-vdW-DF2": -1.09}, {"member": "6 atoms", "note": "Its flat form's atoms differ in height by 1.5 Å, so that form isn't a level layer. Its heaped form reaches 2.0 Å deeper than the flat one, into the surface or a hollow of it, and so isn't a mound on top. A reacted structure lies 6.3 eV lower in r²SCAN+rVV10. Its own record lists doubts.", "r²SCAN+rVV10": -0.77, "PBEsol": -1.01, "rev-vdW-DF2": -1.03, "HSE06+D3(BJ)": 0.12}], "agreement": {"margin": 0.05, "all methods": {"on_each_member's_sign": {"agree": 1, "disagree": 1}, "on_each_pair's_order": {"agree": 0, "disagree": 0, "too_close_to_tell": 1}}, "PBEsol against r²SCAN+rVV10": {"on_each_member's_sign": {"agree": 2, "disagree": 0}, "on_each_pair's_order": {"agree": 0, "disagree": 0, "too_close_to_tell": 1}, "mean_difference": -0.06, "mean_absolute_difference_as_percent_of_the_mean_size": 19.0, "mean_absolute_difference_in_changes_between_members_as_percent_of_their_mean_size": 102.9}, "rev-vdW-DF2 against r²SCAN+rVV10": {"on_each_member's_sign": {"agree": 2, "disagree": 0}, "on_each_pair's_order": {"agree": 1, "disagree": 0}, "mean_difference": -0.115, "mean_absolute_difference_as_percent_of_the_mean_size": 15.3, "mean_absolute_difference_in_changes_between_members_as_percent_of_their_mean_size": 82.9}}}]}